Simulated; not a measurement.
{"material": "Fm-3m TaN(100) on P-4m2 HgCdTe₂(001) [zincblende (100)]", "family": "metals on semiconductors and insulators", "design": {"substrate": "HgCdTe2", "film": "TaN Fm-3m", "fit": 1}, "method": "One abrupt interface between two stoichiometric slabs in vacuum, at 0 K, with the film strained to the substrate. Indices are on the axes of each space group's standard setting. Each crystal was relaxed beforehand in r²SCAN+rVV10 in VASP. The learned potential PET-MAD ranked its faces and endings, and with D3 chose the arrangement, and but for magnetic metals and some other magnets set the film's thinning and inner displacements and each slab's far face, which DFT holds as they are. r²SCAN+rVV10 in our DFT code (PAW, 480 eV, dipole correction) relaxed up to 6 Å on each side of the interface, and the same atoms of each slab alone, for up to three pairs of endings. The values are those of the pair with the highest work of separation less the cost of its two cuts, which is the potential's less what the bare slabs gain in DFT. Band edges are those of the unstrained bulk crystals in HSE06, plus any spin–orbit shift from r²SCAN in VASP, lined up by the atoms' potentials in each slab's middle, and followed to the interface along any field there.", "check_against_measurements": {"summary": "The barriers were compared with published measurements on 249 pairs, whatever face was measured and with a pair's two barriers related by its measured gap, and were 0.45 eV off for electrons and 0.53 for holes (root mean square), with the largest misses on wide gaps. Their differences between two substrates under one metal beat predicting none, though for electrons only narrowly without the gaps of over 5 eV, but those between two metals on one substrate didn't: they were 0.44 eV off against 0.38, though 70% of those measured at 0.2 eV or more had the right sign. The works were compared with those of 62 pairs, mostly from liquid drops on ceramics or glass and then raised by 28% (the median by which the solid metals' calculated surface energies exceed their liquids' measured surface tensions), and were 0.76 J/m² too high on average, most of all on nitrides, SiC and diamond, and their differences were worse than predicting none (1.04 against 0.54 J/m²). The dipole is unchecked. Where two metals' barriers were calculated to differ by 0.65 eV or more, the measured difference was typically a third of that, so a ranking of metals is the calculation's, and may not hold in real contacts. The 25 electron barriers that were calculated at 0.6 eV or less, with 1.5 eV or more for holes, were 0.5 eV too low on average. About a fifth of the library was added after this comparison: most of its magnets, ordered alloys and semimetals, every crystal of over 24 atoms, and those with Pr, Nd or a noble gas. Eleven electron barriers with those metals, seven of them Cr's, were then 0.77 eV off, or 0.43 without Cr on BN, which was 2.2 eV too low. Three more were stopped unfinished.", "properties": {"electron barrier": {"bar": "missed, with an error in a change of substrate of 0.63 eV, against a bar of 0.40 and 1.31 for predicting no change", "least_change_taken_as_resolved": "0.65 eV"}, "hole barrier": {"bar": "missed, with an error in a change of substrate of 0.80 eV, against a bar of 0.40 and 1.71 for predicting no change", "least_change_taken_as_resolved": "0.8 eV"}}, "failed": {"a barrier's change between two metals on one substrate": "an error of 0.44 eV, against a bar of 0.40 and 0.38 for predicting no change", "work of separation": "an error in a change of 1.04 J/m², against a bar of 0.45 and 0.54 for predicting no change"}}, "warnings": ["Spin–orbit coupling may close or invert HgCdTe₂'s gap, which these edges don't allow for, so they may be out by a few tenths of an eV.", "Under this face, HgCdTe₂'s ordered cell has planes with unlike shares of Hg and Cd, where a random alloy's are alike. So its bare levels and the values belong to this ordering and ending, and needn't be the alloy's.", "HgCdTe₂ is a small ordered cell, which stands for a crystal whose mixed atoms are usually disordered. Its gap and band edges may differ from a random one's by a few tenths of an eV.", "Nothing tests how far the two crystals would react in time, or whether this interface could be grown. Other faces, endings or oxygen contents can give very different values."], "caution": "Some of these results are doubtful; see the notes after them.", "substrate": {"formula": "HgCdTe2", "space_group": "P-4m2", "lattice_lengths_A": [4.609, 4.609, 6.555], "face": "(001)", "cells_in_the_ending": 2, "outer_planes_before_relaxing": "Hg, Te₂ at 1.6 Å", "on_the_relaxed_bare_face": "each element's outermost atom lies at a depth of 0.0 Å for Hg, 0.1 Å for Te and 1.8 Å for Cd", "hse06_gap_eV": 0.43, "r2scan_rvv10_gap_without_spin_orbit_coupling_eV": 0.29, "spin_orbit_coupling_included": true, "bare_ionisation_energy_eV": 5.04, "bare_electron_affinity_eV": 4.6}, "film": {"formula": "TaN", "space_group": "Fm-3m", "lattice_lengths_A": [4.389, 4.389, 4.389], "face": "(100)", "cells_in_the_ending": 1, "outer_planes_before_relaxing": "TaN, TaN at 2.2 Å", "on_the_relaxed_bare_face": "each element's outermost atom lies at a depth of 0.0 Å for N and 0.4 Å for Ta", "note": "The lattice lengths are the unstrained crystal's, and the bare levels the strained film's.", "bare_work_function_eV": 3.13}, "fit": "9 cells of TaN(100) on 4 of HgCdTe₂(001), with [01-1] along [010], in 85.0 Å² and 172 atoms; the film is strained by −1.0% and −1.0% in the plane and +0.8% along its normal", "values": {"electron_barrier_eV": -0.45, "hole_barrier_eV": 0.88, "work_of_separation_J_per_m2": 0.86, "shortest_distance_across_A": 2.85, "interface_dipole_eV": -1.02}, "standard_errors": {"electron_barrier_eV": 0.45, "hole_barrier_eV": 0.45, "interface_dipole_eV": 0.45}, "definitions": {"electron_barrier_eV": "The substrate's conduction edge less the Fermi level.", "hole_barrier_eV": "The Fermi level less the substrate's valence edge.", "work_of_separation_J_per_m2": "The energy to part the interface into two relaxed slabs, with the film still strained.", "shortest_distance_across_A": "The shortest distance between an atom of the substrate and one of the film.", "interface_dipole_eV": "How far joining raises the film's levels against the substrate's, from where a common vacuum level puts them.", "standard_errors": "Rough allowances for tied endings, a field in a slab, charge in r²SCAN's bands or a semimetal's gap on the k-mesh. They aren't statistical, and leave out the method's own error."}, "search": ["the learned potential PET-MAD, with D3's dispersion, relaxed 32 placings, and has a work of separation of 0.76 J/m² for this one", "HgCdTe₂(001) is made neutral by a partly filled outer plane, and ends, before relaxing and in 2 cells of its face, in Hg, Te₂ at 1.6 Å", "TaN ends, before relaxing and in one cell of its face, in TaN, TaN at 2.2 Å", "HgCdTe₂'s indices are on its ordered cell's axes, and its (001) is the (100) face of its parent zincblende"], "other_endings": [], "bonding": "shortest distance across 2.85 Å (Ta–Hg, the film's atom first); contacts within 1.17 times their covalent radii and 0.7 Å of both atoms' shortest: Ta–Hg 2.4 per nm² at 2.85 Å, Ta–Te 4.7 per nm² at 3.00–3.01 Å", "structure": {"cell_A": [[0.0, 9.218, 0.0], [-9.218, 0.0, 0.0], [0.0, 0.0, 50.4]], "symbols": "Hg Te Te Cd Cd Te Te Hg Hg Te Te Cd Cd Te Te Hg Hg Te Te Cd Cd Te Te Hg Hg Te Te Cd Cd Te Te Hg Hg Te Te Cd Cd Te Te Hg Hg Te Te Cd Cd Te Te Hg Hg Te Te Cd Cd Te Te Hg Hg Te Te Cd Cd Te Te Hg Ta N Ta N Ta N Ta N Ta N Ta N Ta N Ta N Ta N Ta N Ta N Ta N Ta N Ta N Ta N Ta N Ta N Ta N Ta N Ta N Ta N Ta N Ta N Ta N Ta N Ta N Ta N Ta N Ta N Ta N Ta N Ta N Ta N Ta N Ta N Ta N Ta N Ta N Ta N Ta N Ta N Ta N Ta N Ta N Ta N Ta N Ta N Ta N Ta N Ta N Ta N Ta N Ta N Ta N", "substrate_atoms": 64, "positions_from_the_learned_potential_A": [[-9.22, 0.0, 6.55], [-9.22, 6.58, 6.66], [-0.0, 2.63, 6.67], [-6.91, 2.3, 8.36], [-6.92, 6.9, 8.36], [-6.9, 4.6, 9.99], [-2.32, 4.6, 9.99], [0.0, 0.0, 11.64], [0.0, 4.61, 11.64], [-0.0, 6.91, 13.29], [0.0, 2.3, 13.29], [-6.91, 2.3, 14.92], [-6.91, 6.91, 14.92], [-6.91, 4.61, 16.55], [-2.3, 4.61, 16.55], [0.0, 0.0, 18.2], [0.0, 4.61, 18.2], [-0.0, 6.91, 19.84], [0.0, 2.3, 19.84], [-6.91, 2.3, 21.47], [-6.91, 6.91, 21.47], [-6.91, 4.61, 23.1], [-2.3, 4.61, 23.1], [0.0, 0.0, 24.75], [0.0, 4.61, 24.75], [-9.16, 6.88, 26.52], [-9.13, 2.33, 26.35], [-6.92, 2.31, 28.11], [-6.9, 6.92, 28.34], [-5.58, 4.44, 29.61], [-2.36, 4.43, 29.6], [-8.65, 4.26, 29.67], [-4.61, 4.61, 6.55], [-4.61, 1.98, 6.66], [-4.61, 7.24, 6.67], [-2.3, 6.91, 8.36], [-2.31, 2.3, 8.36], [-2.29, 9.21, 9.99], [-6.93, 9.21, 9.99], [-4.61, 4.61, 11.64], [-4.61, 0.0, 11.64], [-4.61, 2.3, 13.29], [-4.61, 6.91, 13.29], [-2.3, 6.91, 14.92], [-2.3, 2.3, 14.92], [-2.3, 0.0, 16.55], [-6.91, 0.0, 16.55], [-4.61, 4.61, 18.2], [-4.61, 0.0, 18.2], [-4.61, 2.3, 19.84], [-4.61, 6.91, 19.84], [-2.3, 6.91, 21.47], [-2.3, 2.3, 21.47], [-2.3, 0.0, 23.1], [-6.91, 0.0, 23.1], [-4.61, 4.61, 24.75], [-4.61, 0.0, 24.75], [-4.7, 2.28, 26.36], [-4.65, 6.95, 26.52], [-2.29, 6.91, 28.07], [-2.3, 2.31, 27.73], [-2.24, 0.18, 29.6], [-8.23, 0.17, 29.6], [-5.16, 0.37, 29.67], [-3.86, 5.39, 43.48], [-5.39, 3.85, 43.85], [-5.37, 3.87, 41.55], [-3.83, 5.41, 41.29], [-3.87, 5.39, 39.05], [-5.41, 3.86, 39.29], [-5.4, 3.82, 37.07], [-3.88, 5.37, 36.78], [-3.89, 5.37, 34.57], [-5.39, 3.81, 34.81], [-5.43, 3.89, 32.46], [-3.84, 5.42, 32.35], [-3.86, 8.46, 43.48], [-5.39, 6.93, 43.85], [-5.37, 6.94, 41.55], [-3.83, 8.48, 41.29], [-3.87, 8.47, 39.05], [-5.41, 6.93, 39.29], [-5.32, 7.01, 37.07], [-3.76, 8.54, 36.78], [-3.78, 8.53, 34.58], [-5.32, 7.02, 34.84], [-5.36, 6.91, 32.64], [-3.85, 8.42, 32.37], [-3.86, 2.31, 43.48], [-5.39, 0.78, 43.85], [-5.37, 0.8, 41.55], [-3.83, 2.34, 41.29], [-3.87, 2.32, 39.05], [-5.41, 0.78, 39.29], [-5.41, 0.74, 37.07], [-3.89, 2.27, 36.75], [-3.87, 2.27, 34.51], [-5.43, 0.73, 34.81], [-5.35, 0.81, 32.57], [-3.83, 2.33, 32.25], [-0.79, 5.39, 43.48], [-2.32, 3.85, 43.85], [-2.3, 3.87, 41.55], [-0.76, 5.41, 41.29], [-0.8, 5.39, 39.05], [-2.34, 3.86, 39.29], [-2.36, 3.81, 37.07], [-0.83, 5.33, 36.78], [-0.81, 5.32, 34.58], [-2.38, 3.82, 34.81], [-2.32, 3.87, 32.48], [-0.75, 5.41, 32.37], [-0.79, 8.46, 43.48], [-2.32, 6.93, 43.85], [-2.3, 6.94, 41.55], [-0.76, 8.48, 41.29], [-0.8, 8.47, 39.05], [-2.34, 6.93, 39.29], [-2.33, 6.91, 37.07], [-0.79, 8.44, 36.78], [-0.79, 8.47, 34.57], [-2.33, 6.9, 34.84], [-2.3, 6.92, 32.63], [-0.75, 8.41, 32.35], [-0.79, 2.31, 43.48], [-2.32, 0.78, 43.85], [-2.3, 0.8, 41.55], [-0.76, 2.34, 41.29], [-0.8, 2.32, 39.05], [-2.34, 0.78, 39.29], [-2.24, 0.86, 37.07], [-0.71, 2.41, 36.75], [-0.74, 2.39, 34.51], [-2.24, 0.86, 34.81], [-2.28, 0.74, 32.48], [-0.76, 2.29, 32.25], [-6.93, 5.39, 43.48], [-8.47, 3.85, 43.85], [-8.44, 3.87, 41.55], [-6.9, 5.41, 41.29], [-6.94, 5.39, 39.05], [-8.49, 3.86, 39.29], [-8.39, 3.91, 37.07], [-6.84, 5.46, 36.79], [-6.84, 5.43, 34.59], [-8.38, 3.91, 34.81], [-8.47, 3.8, 32.57], [-6.96, 5.42, 32.38], [-6.93, 8.46, 43.48], [-8.47, 6.93, 43.85], [-8.44, 6.94, 41.55], [-6.9, 8.48, 41.29], [-6.94, 8.47, 39.05], [-8.49, 6.93, 39.29], [-8.5, 6.87, 37.07], [-6.99, 8.44, 36.79], [-6.98, 8.44, 34.59], [-8.51, 6.87, 34.84], [-8.45, 6.92, 32.65], [-6.84, 8.42, 32.38], [-6.93, 2.31, 43.48], [-8.47, 0.78, 43.85], [-8.44, 0.8, 41.55], [-6.9, 2.34, 41.29], [-6.94, 2.32, 39.05], [-8.49, 0.78, 39.29], [-8.5, 0.79, 37.07], [-6.93, 2.29, 36.75], [-6.93, 2.29, 34.52], [-8.5, 0.8, 34.81], [-8.38, 0.72, 32.46], [-6.91, 2.31, 32.25]], "relaxed_positions_A": [[-9.22, 0.0, 6.55], [-9.22, 6.58, 6.66], [-0.0, 2.63, 6.67], [-6.91, 2.3, 8.36], [-6.92, 6.9, 8.36], [-6.9, 4.6, 9.99], [-2.32, 4.6, 9.99], [0.0, 0.0, 11.64], [0.0, 4.61, 11.64], [0.0, 6.91, 13.29], [0.0, 2.3, 13.29], [-6.91, 2.3, 14.92], [-6.91, 6.91, 14.92], [-6.91, 4.61, 16.55], [-2.3, 4.61, 16.55], [0.0, 0.0, 18.2], [0.0, 4.61, 18.2], [0.0, 6.91, 19.84], [0.0, 2.3, 19.84], [-6.91, 2.3, 21.47], [-6.91, 6.91, 21.47], [-6.91, 4.61, 23.1], [-2.3, 4.61, 23.1], [0.0, 0.0, 24.75], [0.0, 4.61, 24.75], [-9.12, 6.88, 26.46], [-9.15, 2.34, 26.33], [-6.9, 2.33, 28.09], [-6.92, 6.92, 28.42], [-5.64, 4.52, 29.55], [-2.33, 4.52, 29.55], [-8.71, 3.99, 29.75], [-4.61, 4.61, 6.55], [-4.61, 1.98, 6.66], [-4.61, 7.24, 6.67], [-2.3, 6.91, 8.36], [-2.31, 2.3, 8.36], [-2.29, 9.21, 9.99], [-6.93, 9.21, 9.99], [-4.61, 4.61, 11.64], [-4.61, 0.0, 11.64], [-4.61, 2.3, 13.29], [-4.61, 6.91, 13.29], [-2.3, 6.91, 14.92], [-2.3, 2.3, 14.92], [-2.3, 0.0, 16.55], [-6.91, 0.0, 16.55], [-4.61, 4.61, 18.2], [-4.61, 0.0, 18.2], [-4.61, 2.3, 19.84], [-4.61, 6.91, 19.84], [-2.3, 6.91, 21.47], [-2.3, 2.3, 21.47], [-2.3, 0.0, 23.1], [-6.91, 0.0, 23.1], [-4.61, 4.61, 24.75], [-4.61, 0.0, 24.75], [-4.67, 2.27, 26.33], [-4.71, 6.95, 26.46], [-2.31, 6.92, 27.94], [-2.3, 2.32, 27.8], [-2.28, 0.11, 29.54], [-8.17, 0.13, 29.54], [-5.11, 0.63, 29.76], [-4.07, 5.15, 43.51], [-5.61, 3.62, 43.88], [-5.58, 3.64, 41.58], [-4.05, 5.18, 41.32], [-4.09, 5.16, 39.08], [-5.63, 3.62, 39.32], [-5.36, 3.87, 37.11], [-3.84, 5.41, 36.78], [-3.87, 5.3, 34.53], [-5.39, 3.79, 34.83], [-5.46, 3.95, 32.49], [-3.87, 5.47, 32.3], [-4.07, 8.23, 43.51], [-5.61, 6.69, 43.88], [-5.58, 6.71, 41.58], [-4.05, 8.25, 41.32], [-4.09, 8.24, 39.08], [-5.63, 6.7, 39.32], [-5.36, 6.95, 37.12], [-3.83, 8.48, 36.8], [-3.89, 8.44, 34.55], [-5.41, 6.89, 34.8], [-5.34, 6.99, 32.64], [-3.83, 8.48, 32.33], [-4.07, 2.08, 43.51], [-5.61, 0.55, 43.88], [-5.58, 0.56, 41.58], [-4.05, 2.1, 41.32], [-4.09, 2.09, 39.08], [-5.63, 0.55, 39.32], [-5.36, 0.81, 37.12], [-3.83, 2.33, 36.78], [-3.85, 2.27, 34.51], [-5.42, 0.74, 34.82], [-5.36, 0.89, 32.59], [-3.84, 2.35, 32.28], [-1.0, 5.15, 43.51], [-2.54, 3.62, 43.88], [-2.51, 3.64, 41.58], [-0.97, 5.18, 41.32], [-1.01, 5.16, 39.08], [-2.56, 3.62, 39.32], [-2.3, 3.88, 37.12], [-0.76, 5.4, 36.79], [-0.79, 5.36, 34.55], [-2.33, 3.82, 34.82], [-2.38, 3.91, 32.5], [-0.75, 5.38, 32.32], [-1.0, 8.23, 43.51], [-2.54, 6.69, 43.88], [-2.51, 6.71, 41.58], [-0.97, 8.25, 41.32], [-1.01, 8.24, 39.08], [-2.56, 6.7, 39.32], [-2.29, 6.95, 37.12], [-0.76, 8.48, 36.78], [-0.84, 8.51, 34.53], [-2.34, 6.9, 34.81], [-2.28, 6.92, 32.63], [-0.73, 8.39, 32.29], [-1.0, 2.08, 43.51], [-2.54, 0.55, 43.88], [-2.51, 0.56, 41.58], [-0.97, 2.1, 41.32], [-1.01, 2.09, 39.08], [-2.56, 0.55, 39.32], [-2.28, 0.81, 37.12], [-0.77, 2.34, 36.78], [-0.81, 2.33, 34.5], [-2.35, 0.78, 34.81], [-2.24, 0.72, 32.49], [-0.79, 2.27, 32.27], [-7.15, 5.15, 43.51], [-8.68, 3.62, 43.88], [-8.66, 3.64, 41.58], [-7.12, 5.18, 41.32], [-7.16, 5.16, 39.08], [-8.7, 3.62, 39.32], [-8.44, 3.87, 37.12], [-6.91, 5.41, 36.8], [-6.92, 5.33, 34.57], [-8.47, 3.84, 34.82], [-8.5, 3.74, 32.58], [-6.97, 5.43, 32.36], [-7.15, 8.23, 43.51], [-8.68, 6.69, 43.88], [-8.66, 6.71, 41.58], [-7.12, 8.25, 41.32], [-7.16, 8.24, 39.08], [-8.7, 6.7, 39.32], [-8.44, 6.96, 37.13], [-6.91, 8.48, 36.8], [-6.99, 8.44, 34.55], [-8.5, 6.91, 34.79], [-8.45, 6.89, 32.64], [-6.85, 8.43, 32.33], [-7.15, 2.08, 43.51], [-8.68, 0.55, 43.88], [-8.66, 0.56, 41.58], [-7.12, 2.1, 41.32], [-7.16, 2.09, 39.08], [-8.7, 0.55, 39.32], [-8.44, 0.81, 37.11], [-6.91, 2.34, 36.78], [-6.95, 2.29, 34.52], [-8.49, 0.79, 34.82], [-8.37, 0.68, 32.49], [-6.92, 2.32, 32.25]], "largest_force_eV_per_A": 0.069}, "notes_on_the_results": {"known_limit": "Against measurements of liquid metals on crystals with a gap, this method's works of separation did worse than predicting no change. They are those of ideal, clean faces, and can be many times the measured ones, above all on diamond, SiC and nitrides. ", "warnings": ["HgCdTe₂'s bare levels, and so the dipole, are those of its partly filled plane, and may be far from a real surface's. So may the line-up, where the crystals hardly bond.", "The Fermi level has reached r²SCAN's own conduction band, whose carriers hold it back, so the barriers are less sure. The edges are read just behind the relaxed atoms.", "A negative barrier's size isn't reliable, since the edges were corrected after the charge had settled, and the k-mesh misses the band's extremum. It means that there is little or no barrier, and that the other is about the gap.", "The joined cell has rearranged, moving an atom of Hg in HgCdTe₂ by 1.7 Å, and another search could end elsewhere.", "Alone, the slab of HgCdTe₂ has rearranged, moving an atom of Hg by 1.5 Å. Its bare levels are that slab's, and the work is measured against it."]}, "run_times": ["structure search with the learned potential PET-MAD and D3 (172 atoms): 175 s on 16 vCPUs (Intel Xeon).", "r²SCAN+rVV10 potentials and edges of a bulk crystal in our DFT code (4 atoms): 4 s on 16 vCPUs (AMD EPYC).", "HSE06 band edges of a bulk crystal in our DFT code (4 atoms): 8 s on 16 vCPUs (AMD EPYC).", "r²SCAN+rVV10 relaxation of a slab in our DFT code, 4 runs (64 to 172 atoms): 253 to 1,578 s each on 16 vCPUs (AMD EPYC, Intel Xeon).", "r²SCAN+rVV10 single point of a slab in our DFT code (172 atoms): 329 s on 60 vCPUs (Intel Xeon).", "r²SCAN+rVV10 single point of a slab in our DFT code, 2 runs (64 to 108 atoms): 162 to 219 s each on 16 vCPUs (Intel Xeon)."]}